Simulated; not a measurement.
{"material": "Fm-3m Ag(111) on Pbca HfO₂(011)", "family": "metals on semiconductors and insulators", "design": {"substrate": "HfO2 Pbca", "film": "Ag", "fit": 1}, "method": "One abrupt interface between two stoichiometric slabs in vacuum, at 0 K, with the film strained to the substrate. Indices are on the axes of each space group's standard setting. Each crystal was relaxed beforehand in r²SCAN+rVV10 in VASP. The learned potential PET-MAD ranked its faces and endings, and with D3 chose the arrangement, and but for magnetic metals and some other magnets set the film's thinning and inner displacements and each slab's far face, which DFT holds as they are. r²SCAN+rVV10 in our DFT code (PAW, 480 eV, dipole correction) relaxed up to 6 Å on each side of the interface, and the same atoms of each slab alone, for up to three pairs of endings. The values are those of the pair with the highest work of separation less the cost of its two cuts, which is the potential's less what the bare slabs gain in DFT. Band edges are those of the unstrained bulk crystals in HSE06, plus any spin–orbit shift from r²SCAN in VASP, lined up by the atoms' potentials in each slab's middle, and followed to the interface along any field there.", "check_against_measurements": {"summary": "The barriers were compared with published measurements on 249 pairs, whatever face was measured and with a pair's two barriers related by its measured gap, and were 0.45 eV off for electrons and 0.53 for holes (root mean square), with the largest misses on wide gaps. Their differences between two substrates under one metal beat predicting none, though for electrons only narrowly without the gaps of over 5 eV, but those between two metals on one substrate didn't: they were 0.44 eV off against 0.38, though 70% of those measured at 0.2 eV or more had the right sign. The works were compared with those of 62 pairs, mostly from liquid drops on ceramics or glass and then raised by 28% (the median by which the solid metals' calculated surface energies exceed their liquids' measured surface tensions), and were 0.76 J/m² too high on average, most of all on nitrides, SiC and diamond, and their differences were worse than predicting none (1.04 against 0.54 J/m²). The dipole is unchecked. Where two metals' barriers were calculated to differ by 0.65 eV or more, the measured difference was typically a third of that, so a ranking of metals is the calculation's, and may not hold in real contacts. The 25 electron barriers that were calculated at 0.6 eV or less, with 1.5 eV or more for holes, were 0.5 eV too low on average. About a fifth of the library was added after this comparison: most of its magnets, ordered alloys and semimetals, every crystal of over 24 atoms, and those with Pr, Nd or a noble gas. Eleven electron barriers with those metals, seven of them Cr's, were then 0.77 eV off, or 0.43 without Cr on BN, which was 2.2 eV too low. Three more were stopped unfinished.", "properties": {"electron barrier": {"bar": "missed, with an error in a change of substrate of 0.63 eV, against a bar of 0.40 and 1.31 for predicting no change", "least_change_taken_as_resolved": "0.65 eV"}, "hole barrier": {"bar": "missed, with an error in a change of substrate of 0.80 eV, against a bar of 0.40 and 1.71 for predicting no change", "least_change_taken_as_resolved": "0.8 eV"}}, "failed": {"a barrier's change between two metals on one substrate": "an error of 0.44 eV, against a bar of 0.40 and 0.38 for predicting no change", "work of separation": "an error in a change of 1.04 J/m², against a bar of 0.45 and 0.54 for predicting no change"}}, "warnings": ["Nothing tests how far the two crystals would react in time, or whether this interface could be grown. Other faces, endings or oxygen contents can give very different values."], "caution": "Some of these results are doubtful; see the notes after them.", "substrate": {"formula": "HfO2", "space_group": "Pbca", "lattice_lengths_A": [5.037, 9.968, 5.214], "face": "(011)", "cells_in_the_ending": 1, "outer_planes_before_relaxing": "HfO, HfO₂ at 0.4 Å, O₃ at 0.8 Å, HfO at 1.2 Å", "on_the_relaxed_bare_face": "each element's outermost atom lies at a depth of 0.0 Å for O and 0.7 Å for Hf", "hse06_gap_eV": 6.01, "r2scan_rvv10_gap_without_spin_orbit_coupling_eV": 4.88, "spin_orbit_coupling_included": true, "bare_ionisation_energy_eV": 7.66, "bare_electron_affinity_eV": 1.66}, "film": {"formula": "Ag", "space_group": "Fm-3m", "lattice_lengths_A": [4.083, 4.083, 4.083], "face": "(111)", "cells_in_the_ending": 1, "outer_planes_before_relaxing": "Ag, Ag at 2.4 Å", "note": "The lattice lengths are the unstrained crystal's, and the bare levels the strained film's.", "bare_work_function_eV": 4.55}, "fit": "8 cells of Ag(111) on 1 of HfO₂(011), with [1-21] along [100], in 56.7 Å² and 136 atoms; the film is strained by +0.7% and −2.6% in the plane and +0.9% along its normal", "values": {"electron_barrier_eV": 2.44, "hole_barrier_eV": 3.57, "work_of_separation_J_per_m2": 0.95, "shortest_distance_across_A": 2.29, "interface_dipole_eV": 0.46}, "standard_errors": {}, "definitions": {"electron_barrier_eV": "The substrate's conduction edge less the Fermi level.", "hole_barrier_eV": "The Fermi level less the substrate's valence edge.", "work_of_separation_J_per_m2": "The energy to part the interface into two relaxed slabs, with the film still strained.", "shortest_distance_across_A": "The shortest distance between an atom of the substrate and one of the film.", "interface_dipole_eV": "How far joining raises the film's levels against the substrate's, from where a common vacuum level puts them."}, "search": ["the learned potential PET-MAD, with D3's dispersion, relaxed 32 placings, and has a work of separation of 1.04 J/m² for this one", "HfO₂ ends, before relaxing and in one cell of its face, in HfO, HfO₂ at 0.4 Å, O₃ at 0.8 Å, HfO at 1.2 Å"], "other_endings": [], "bonding": "shortest distance across 2.29 Å (Ag–O, the film's atom first); contacts within 1.17 times their covalent radii and 0.7 Å of both atoms' shortest: Ag–O 1.8 per nm² at 2.29 Å, Ag–Hf 8.8 per nm² at 2.93–3.71 Å", "structure": {"cell_A": [[5.037, 0.0, 0.0], [0.0, 11.249, 0.0], [0.0, 0.0, 43.2]], "symbols": "Hf O Hf O O O O O O Hf O Hf Hf O Hf O O O O O O Hf O Hf Hf O Hf O O O O O O Hf O Hf Hf O Hf O O O O O O Hf O Hf Hf O Hf O O O O O O Hf O Hf Hf O Hf O O O O O O Hf O Hf Hf O Hf O O O O O O Hf O Hf Hf O Hf O O O O O O Hf O Hf Ag Ag Ag Ag Ag Ag Ag Ag Ag Ag Ag Ag Ag Ag Ag Ag Ag Ag Ag Ag Ag Ag Ag Ag Ag Ag Ag Ag Ag Ag Ag Ag Ag Ag Ag Ag Ag Ag Ag Ag", "substrate_atoms": 96, "positions_from_the_learned_potential_A": [[4.28, 10.66, 7.63], [0.53, 0.67, 6.84], [1.38, 4.96, 7.55], [2.39, 6.56, 6.98], [2.56, 3.29, 7.63], [0.1, 3.3, 7.75], [2.68, 9.3, 7.92], [0.12, 8.84, 7.78], [4.64, 5.66, 8.19], [3.68, 7.47, 8.23], [3.07, 0.69, 8.56], [1.3, 1.78, 8.33], [3.85, 3.84, 9.22], [2.06, 5.07, 9.38], [1.35, 9.25, 9.53], [0.37, 11.08, 9.32], [0.03, 7.66, 9.99], [2.56, 7.58, 10.01], [0.06, 2.3, 10.09], [2.56, 2.43, 10.26], [3.1, 10.03, 10.52], [3.75, 0.72, 10.58], [4.47, 5.0, 10.85], [1.21, 6.14, 10.92], [3.83, 8.39, 11.61], [0.64, 9.46, 11.6], [1.23, 2.57, 11.92], [1.88, 4.49, 12.04], [2.51, 0.84, 12.24], [5.02, 0.79, 12.35], [2.51, 6.88, 12.46], [5.02, 6.82, 12.56], [4.37, 3.17, 12.78], [3.75, 5.11, 12.86], [3.18, 9.52, 13.16], [1.29, 10.56, 13.19], [3.75, 1.52, 13.93], [1.86, 2.56, 13.95], [1.29, 6.97, 14.25], [0.66, 8.91, 14.33], [0.01, 5.26, 14.55], [2.53, 5.2, 14.66], [0.01, 0.05, 14.77], [2.53, 11.24, 14.87], [3.18, 7.59, 15.09], [3.81, 9.52, 15.17], [4.37, 2.69, 15.47], [1.23, 3.73, 15.5], [3.81, 5.94, 16.24], [0.66, 6.98, 16.26], [1.23, 0.14, 16.56], [1.86, 2.08, 16.64], [2.51, 9.67, 16.86], [5.02, 9.62, 16.97], [2.51, 4.47, 17.08], [5.02, 4.41, 17.18], [4.37, 0.75, 17.4], [3.75, 2.69, 17.48], [3.18, 7.11, 17.78], [1.29, 8.15, 17.81], [3.75, 10.35, 18.55], [1.86, 0.14, 18.57], [1.29, 4.56, 18.87], [0.66, 6.49, 18.95], [0.01, 2.84, 19.17], [2.53, 2.78, 19.28], [0.01, 8.88, 19.39], [2.54, 8.81, 19.5], [3.15, 5.18, 19.72], [3.82, 7.09, 19.79], [4.4, 0.2, 20.15], [1.21, 1.28, 20.1], [3.81, 3.54, 20.82], [0.58, 4.65, 20.89], [1.27, 8.96, 21.16], [1.93, 10.89, 21.23], [2.51, 7.25, 21.5], [5.0, 7.34, 21.61], [2.48, 2.07, 21.71], [5.01, 2.01, 21.75], [4.64, 9.79, 22.43], [3.7, 0.38, 22.19], [3.02, 4.6, 22.38], [1.23, 5.8, 22.49], [3.74, 7.88, 23.3], [1.94, 8.96, 23.21], [1.33, 2.18, 23.44], [0.47, 4.02, 23.57], [4.91, 0.8, 23.93], [2.36, 0.36, 23.8], [4.98, 6.41, 23.95], [2.51, 6.37, 24.12], [2.75, 3.02, 24.64], [3.74, 4.73, 24.26], [4.42, 8.97, 24.9], [0.81, 10.27, 24.2], [1.54, 4.39, 36.36], [4.93, 4.39, 33.97], [0.76, 5.8, 31.61], [1.68, 4.39, 29.27], [0.02, 4.39, 26.98], [1.54, 7.2, 36.36], [4.93, 7.2, 33.97], [0.76, 8.61, 31.61], [1.62, 7.22, 29.21], [0.03, 7.16, 26.74], [4.06, 5.79, 36.36], [2.41, 5.79, 33.97], [3.28, 7.2, 31.61], [4.17, 5.81, 29.25], [2.54, 5.83, 26.91], [1.54, 10.01, 36.36], [4.93, 10.01, 33.97], [0.76, 0.17, 31.61], [1.66, 10.02, 29.26], [0.03, 10.01, 27.01], [4.06, 8.61, 36.36], [2.41, 8.61, 33.97], [3.28, 10.01, 31.61], [4.15, 8.59, 29.25], [2.52, 8.63, 26.83], [1.54, 1.58, 36.36], [4.93, 1.58, 33.97], [0.76, 2.98, 31.61], [1.64, 1.59, 29.21], [5.02, 1.55, 26.83], [4.06, 0.17, 36.36], [2.41, 0.17, 33.97], [3.28, 1.58, 31.61], [4.15, 0.17, 29.25], [2.5, 0.16, 26.81], [4.06, 2.98, 36.36], [2.41, 2.98, 33.97], [3.28, 4.39, 31.61], [4.16, 2.96, 29.25], [2.52, 2.99, 26.88]], "relaxed_positions_A": [[4.28, 10.66, 7.63], [0.53, 0.67, 6.84], [1.38, 4.96, 7.55], [2.39, 6.56, 6.98], [2.56, 3.29, 7.63], [0.1, 3.3, 7.75], [2.68, 9.3, 7.92], [0.12, 8.84, 7.78], [4.64, 5.66, 8.19], [3.68, 7.47, 8.23], [3.07, 0.69, 8.56], [1.3, 1.78, 8.33], [3.85, 3.84, 9.22], [2.06, 5.07, 9.38], [1.35, 9.25, 9.53], [0.37, 11.08, 9.32], [0.03, 7.66, 9.99], [2.56, 7.58, 10.01], [0.06, 2.3, 10.09], [2.56, 2.43, 10.26], [3.1, 10.03, 10.52], [3.75, 0.72, 10.58], [4.47, 5.0, 10.85], [1.21, 6.14, 10.92], [3.83, 8.39, 11.61], [0.64, 9.46, 11.6], [1.23, 2.57, 11.92], [1.88, 4.49, 12.04], [2.51, 0.84, 12.24], [5.02, 0.79, 12.35], [2.51, 6.88, 12.46], [5.02, 6.82, 12.56], [4.37, 3.17, 12.78], [3.75, 5.11, 12.86], [3.18, 9.52, 13.16], [1.29, 10.56, 13.19], [3.75, 1.52, 13.93], [1.86, 2.56, 13.95], [1.29, 6.97, 14.25], [0.66, 8.91, 14.33], [0.01, 5.26, 14.55], [2.53, 5.2, 14.66], [0.01, 0.05, 14.77], [2.53, 11.24, 14.87], [3.18, 7.59, 15.09], [3.81, 9.52, 15.17], [4.37, 2.69, 15.47], [1.23, 3.73, 15.5], [3.81, 5.94, 16.24], [0.66, 6.98, 16.26], [1.23, 0.14, 16.56], [1.86, 2.08, 16.64], [2.51, 9.67, 16.86], [5.02, 9.62, 16.97], [2.51, 4.47, 17.08], [5.02, 4.41, 17.18], [4.37, 0.75, 17.4], [3.75, 2.69, 17.48], [3.18, 7.11, 17.78], [1.29, 8.15, 17.81], [3.75, 10.35, 18.55], [1.86, 0.14, 18.57], [1.29, 4.56, 18.87], [0.66, 6.49, 18.95], [0.01, 2.84, 19.17], [2.53, 2.78, 19.28], [0.01, 8.88, 19.39], [2.54, 8.81, 19.5], [3.16, 5.18, 19.7], [3.81, 7.09, 19.8], [4.39, 0.21, 20.13], [1.21, 1.28, 20.12], [3.82, 3.54, 20.83], [0.59, 4.63, 20.88], [1.27, 8.95, 21.17], [1.93, 10.88, 21.21], [2.5, 7.25, 21.48], [4.99, 7.32, 21.6], [2.48, 2.07, 21.71], [5.01, 2.0, 21.75], [4.64, 9.78, 22.4], [3.71, 0.37, 22.19], [3.03, 4.61, 22.37], [1.24, 5.79, 22.5], [3.74, 7.88, 23.3], [1.93, 8.95, 23.2], [1.33, 2.17, 23.45], [0.46, 4.02, 23.55], [4.91, 0.77, 23.93], [2.35, 0.35, 23.77], [4.98, 6.41, 23.95], [2.51, 6.36, 24.11], [2.75, 3.01, 24.61], [3.75, 4.73, 24.28], [4.4, 8.97, 24.87], [0.82, 10.26, 24.22], [1.54, 4.39, 36.38], [4.93, 4.39, 33.99], [0.76, 5.8, 31.63], [1.67, 4.39, 29.28], [0.01, 4.39, 26.99], [1.54, 7.21, 36.38], [4.93, 7.21, 33.99], [0.76, 8.61, 31.63], [1.62, 7.22, 29.22], [0.02, 7.18, 26.78], [4.06, 5.8, 36.38], [2.41, 5.8, 33.99], [3.28, 7.21, 31.63], [4.16, 5.82, 29.27], [2.54, 5.83, 26.92], [1.54, 10.02, 36.38], [4.93, 10.02, 33.99], [0.76, 0.18, 31.63], [1.66, 10.02, 29.28], [0.03, 10.02, 27.03], [4.06, 8.61, 36.38], [2.41, 8.61, 33.99], [3.28, 10.02, 31.63], [4.14, 8.59, 29.26], [2.51, 8.64, 26.85], [1.54, 1.58, 36.38], [4.93, 1.58, 33.99], [0.76, 2.99, 31.63], [1.64, 1.6, 29.23], [5.02, 1.56, 26.85], [4.06, 0.18, 36.38], [2.41, 0.18, 33.99], [3.28, 1.58, 31.63], [4.14, 0.19, 29.26], [2.49, 0.17, 26.82], [4.06, 2.99, 36.38], [2.41, 2.99, 33.99], [3.28, 4.4, 31.63], [4.16, 2.97, 29.27], [2.51, 2.99, 26.89]], "largest_force_eV_per_A": 0.028}, "notes_on_the_results": {"known_limit": "Against measurements of liquid metals on crystals with a gap, this method's works of separation did worse than predicting no change. They are those of ideal, clean faces, and can be many times the measured ones, above all on diamond, SiC and nitrides. "}, "run_times": ["structure search with the learned potential PET-MAD and D3 (136 atoms): 282 s on 16 vCPUs (Intel Xeon).", "r²SCAN+rVV10 potentials and edges of a bulk crystal in our DFT code (24 atoms): 12 s on 16 vCPUs (Intel Xeon).", "HSE06 band edges of a bulk crystal in our DFT code (24 atoms): 25 s on 60 vCPUs (AMD EPYC).", "r²SCAN+rVV10 relaxation of a slab in our DFT code, 3 runs (40 to 136 atoms): 21 to 538 s each on 16 vCPUs (AMD EPYC).", "r²SCAN+rVV10 single point of a slab in our DFT code, 3 runs (40 to 136 atoms): 63 to 530 s each on 16 vCPUs (AMD EPYC)."]}